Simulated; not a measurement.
{"formula": "Zn4P6N12Te", "space_group": "I-43m", "property": "lattice thermal conductivity", "of": {"temperature_K": 600}, "method": {"name": "the phonons' Boltzmann equation with three-phonon, four-phonon and isotope scattering, and wave-like tunnelling between branches, on forces from r²SCAN", "program": "The DFT code, phono3py 4.13 and FourPhonon 1.3, with our own scripts for the force constants and the isotopes' scattering", "known_error": "In our test of r²SCAN near 300 K on 44 crystals that are bonded in three dimensions, it lay typically 13% above single crystals' measured values and 50% above polycrystals', and one in ten was off by a factor of 2. Our tests used an earlier version of our scripts."}, "notes": ["The crystal is taken as perfectly ordered, and any mixing of its elements on one kind of site, as in a solid solution, would usually lower the conductivity, and greatly if their masses differ widely.", "The conductivity is a mean over directions, for the perfect lattice as it is at 0 K, whether or not that survives to this temperature.", "The force constants were fitted to the forces in 48 randomly displaced supercells, with Born charges found by perturbation theory with r²SCAN.", "The strongest bonds set the cubic forces' share, which says little of a loosely held atom.", "The carriers' medians are weighted by the heat that each mode carries, and that of the free path needn't be the product of the other two. These medians follow whichever modes still carry the heat, so more scattering can raise them.", "Branches are counted from the lowest at each wavevector.", "The phonons' mesh has 343 wavevectors, and a listed mode's share of the heat is that of all its equivalent wavevectors together. The modes nearest Γ also stand for the longer waves that the mesh misses, so their shares, and those of the lowest frequencies, depend on the mesh.", "Tunnelling between branches is in the conductivity, and is left out of the shares of the heat and of the medians.", "Wavevectors q are in the reciprocal axes of the conventional cell.", "The values leave out spin–orbit coupling.", "The remaining notes are on the crystal's structure and ground state.", "The gap in r²SCAN is typically 20 to 30% too narrow, by our tests.", "With spin–orbit coupling a gap in r²SCAN is usually too narrow, so it needn't be nearer the real one than the gap without."], "structure": {"cell": {"a": 8.3}, "sites": [["Zn", "8c", 0.1804, 0.1804, 0.1804], ["P", "12d", 0.25, 0.5, 0], ["N", "24g", 0.1423, 0.1423, 0.4172], ["Te", "2a", 0, 0, 0]], "relaxed_in": "r²SCAN", "starting_structure": "a guess, made by putting other elements into another crystal's structure, and relaxing or resizing it with learned potentials"}, "values": {"conductivity_W_per_m_K": null, "isotopically_pure_conductivity_W_per_m_K": null, "conductivity_in_100_nm_grains_W_per_m_K": 4.4, "frequency_below_which_heat_is_carried_in_100_nm_grains_cm-1": {"50%": 120, "90%": 509}, "percent_of_heat_by_the_lowest_three_branches_in_100_nm_grains": 44, "lattice_thermal_diffusivity_mm2_per_s": null, "isochoric_heat_capacity_MJ_per_m3_K": 2.81, "heat_carriers": null, "frequency_below_which_heat_is_carried_cm-1": {"50%": 57, "90%": 326}, "percent_of_heat_by_frequency_cm-1": {"0 to 50": 34, "50 to 100": 38, "100 to 150": 10, "150 to 200": 3, "200 to 250": 3, "250 to 300": 2, "300 to 350": 2, "350 to 400": 1, "400 to 450": 1, "450 to 500": 1, "over 500": 5}, "percent_of_heat_by_branch": {"1": 33, "2": 26, "3": 13, "4": 2, "5": 2, "6": 6, "7 to 69": 18}, "modes_that_carry_the_most_heat": [{"branch": 1, "at": "q = (1/7, 1/7, 0)", "equivalent_wavevectors": 12, "frequency_cm-1": 31, "speed_km_per_s": 3.7, "lifetime_ps": null, "percent_of_heat": null}, {"branch": 2, "at": "q = (1/7, 1/7, 0)", "equivalent_wavevectors": 12, "frequency_cm-1": 38, "speed_km_per_s": 4.3, "lifetime_ps": null, "percent_of_heat": null}, {"branch": 3, "at": "q = (1/7, 1/7, 0)", "equivalent_wavevectors": 12, "frequency_cm-1": 63, "speed_km_per_s": 6.7, "lifetime_ps": null, "percent_of_heat": null}, {"branch": 1, "at": "q = (2/7, 1/7, 1/7)", "equivalent_wavevectors": 24, "frequency_cm-1": 55, "speed_km_per_s": 3.3, "lifetime_ps": null, "percent_of_heat": null}, {"branch": 2, "at": "q = (2/7, 1/7, 1/7)", "equivalent_wavevectors": 24, "frequency_cm-1": 58, "speed_km_per_s": 3.2, "lifetime_ps": null, "percent_of_heat": null}, {"branch": 2, "at": "q = (2/7, 0, 0)", "equivalent_wavevectors": 6, "frequency_cm-1": 52, "speed_km_per_s": 3.8, "lifetime_ps": null, "percent_of_heat": null}, {"branch": 1, "at": "q = (2/7, 0, 0)", "equivalent_wavevectors": 6, "frequency_cm-1": 52, "speed_km_per_s": 3.8, "lifetime_ps": null, "percent_of_heat": null}, {"branch": 1, "at": "q = (2/7, 2/7, 0)", "equivalent_wavevectors": 12, "frequency_cm-1": 59, "speed_km_per_s": 3.2, "lifetime_ps": null, "percent_of_heat": null}], "heat_capacity_weighted_anharmonic_linewidth_percent_of_frequency": 1.5, "cubic_forces_at_classical_thermal_displacements_percent_of_harmonic": 17, "four_phonon_percent_of_heat_carrying_phonons_scattering": null, "tunnelling_percent_of_conductivity": null}, "ground_state": {"method": "r²SCAN", "program": "dft", "energy_above_hull_meV_per_atom": 0, "magnetic_order": "none"}, "notes_on_the_results": {"notes": ["The isotopes' scattering is by Tamura's formula, with each atom's density of modes from our own sum over 14,492 wavevectors, in place of phono3py's widths. The Boltzmann equation's time includes two further solutions that were made as checks.", "The bulk crystal's conductivity isn't settled, since in the relaxation-time approximation it changes by 24% between a coarser mesh of phonons and this one. That goes for the figures that rest on it too, and the value in grains and the shares of the heat are only rough.", "In a piezoelectric crystal single modes' lifetimes are sensitive to the dynamical quadrupoles, which are left out. So the listed modes have no lifetimes or shares of the heat, and only the speed is given for the carriers.", "The conductivity would be 12% higher without four-phonon scattering, and unchanged in the relaxation-time approximation.", "Our own correction for the longest sound waves, which phono3py's mesh samples poorly, gives 21% of the conductivity.", "The grains' walls are taken to scatter every phonon. The conductivity in grains includes 0.49 W/(m K) of tunnelling, which was calculated again with the walls' scattering added to the modes' widths.", "Tunnelling isn't calculated again for the mean values without four-phonon scattering and with one isotope of each element, but is held at 0.49 W/(m K).", "By the fitted force constants, the lowest optical mode at Γ is 100 cm⁻¹, with 44% of its kinetic energy on Zn and 42% on Te; and the lowest mode of the waves that double the cell, at N, is 74 cm⁻¹, with 53% of its kinetic energy on Te and 40% on Zn. A mode can be low because its atoms are heavy, so these shares needn't show which atom is held most loosely.", "A separate calculation of its harmonic spectrum, by frozen waves, found no imaginary mode at its own wavevectors."]}, "run_times": {"this_property": ["Drawing of randomly displaced supercells: 2 s on 4 vCPUs (AMD EPYC).", "r²SCAN single point, 32 runs: from 10 s (115 atoms, 2 k-points) to 35 s (115 atoms, 9 k-points) on 16 vCPUs (AMD EPYC), summing to 7.5 min.", "r²SCAN single point, 20 runs: from 9 s (69 atoms, 2 k-points) to 23 s (92 atoms, 2 k-points) on 4 vCPUs (AMD EPYC), summing to 5.9 min.", "r²SCAN DFPT permittivity and Born charges with their ground state (23 atoms, 32 k-points, further k-points of its own for the field's response): 13 s on 16 vCPUs (AMD EPYC).", "phono3py and FourPhonon, phonon Boltzmann transport with three-phonon scattering and randomly sampled four-phonon processes, after a fit of force constants to given forces (23 atoms, 343 three-phonon q-points): 5.3 min on 16 vCPUs (AMD EPYC).", "Together these used 3.9 vCPU-hours."]}}